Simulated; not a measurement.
{"material": "P4mm BaTiO₃(100) on P-4m2 AlInAs₂(100) [zincblende (110)]", "family": "junctions of semiconductors and insulators", "design": {"substrate": "AlInAs2", "film": "BaTiO3", "fit": 1}, "method": "One abrupt interface between two stoichiometric slabs in vacuum, at 0 K, with the film strained to the substrate. Indices are on the axes of each space group's standard setting. Each crystal was relaxed beforehand in r²SCAN+rVV10 in VASP. The learned potential PET-MAD ranked its faces and endings, and with D3 chose the arrangement, and but for magnetic metals and some other magnets set the film's thinning and inner displacements and each slab's far face, which DFT holds as they are. r²SCAN+rVV10 in our DFT code (PAW, 480 eV, dipole correction) relaxed up to 6 Å on each side of the interface, and the same atoms of each slab alone, for up to three pairs of endings. The values are those of the pair with the highest work of separation less the cost of its two cuts, which is the potential's less what the bare slabs gain in DFT. Band edges are those of the unstrained bulk crystals in HSE06, plus any spin–orbit shift from r²SCAN in VASP, lined up by the atoms' potentials in each slab's middle, and followed to the interface along any field there.", "check_against_measurements": {"summary": "The valence offsets were compared with published measurements on 103 pairs, whatever face was measured, and the conduction offsets on 40, many of them derived from measured gaps. They were 0.91 and 0.93 eV off (root mean square). Half of the valence offsets were within 0.38 eV, but 19 missed by over 1 eV, and the worst by 3.9 eV. Sorted afterwards, those with a face that is said to be made neutral by a partly filled plane, or with a warning of a field, did no better than predicting no change, and those with a gap of over 6 eV were about 1.2 eV off. The work and the dipole are unchecked. About a fifth of the library was added after this comparison: most of its magnets, ordered alloys and semimetals, every crystal of over 24 atoms, and those with Pr, Nd or a noble gas.", "properties": {"valence offset": {"bar": "missed, with a mean error in a change of 0.92 eV, against a bar of 0.35 and 1.76 for predicting no change", "least_change_taken_as_resolved": "0.95 eV"}, "conduction offset": {"bar": "missed, with a mean error in a change of 0.70 eV, against a bar of 0.35 and 1.42 for predicting no change", "least_change_taken_as_resolved": "0.95 eV"}}}, "warnings": ["Under this face, AlInAs₂'s ordered cell has planes with unlike shares of In and Al, where a random alloy's are alike. So its bare levels and the values belong to this ordering and ending, and needn't be the alloy's.", "AlInAs₂ is a small ordered cell, which stands for a crystal whose mixed atoms are usually disordered. Its gap and band edges may differ from a random one's by a few tenths of an eV.", "Nothing tests how far the two crystals would react in time, or whether this interface could be grown. Other faces, endings or oxygen contents can give very different values."], "caution": "Some of these results are doubtful; see the notes after them.", "substrate": {"formula": "AlInAs2", "space_group": "P-4m2", "lattice_lengths_A": [4.14, 4.14, 5.898], "face": "(100)", "cells_in_the_ending": 1, "outer_planes_before_relaxing": "AlAs, InAs at 2.1 Å", "on_the_relaxed_bare_face": "each element's outermost atom lies at a depth of 0.0 Å for As, 0.8 Å for Al and 2.2 Å for In", "hse06_gap_eV": 1.4, "r2scan_rvv10_gap_without_spin_orbit_coupling_eV": 1.22, "spin_orbit_coupling_included": true, "bare_ionisation_energy_eV": 5.45, "bare_electron_affinity_eV": 4.05}, "film": {"formula": "BaTiO3", "space_group": "P4mm", "lattice_lengths_A": [3.976, 3.976, 4.038], "face": "(100)", "cells_in_the_ending": 1, "outer_planes_before_relaxing": "TiO₂, BaO at 2.0 Å", "on_the_relaxed_bare_face": "each element's outermost atom lies at a depth of 0.0 Å for O, 0.1 Å for Ti and 1.9 Å for Ba", "note": "The lattice lengths are the unstrained crystal's, and the bare levels the strained film's.", "hse06_gap_eV": 3.28, "r2scan_rvv10_gap_without_spin_orbit_coupling_eV": 2.21, "spin_orbit_coupling_included": true, "bare_ionisation_energy_eV": 7.46, "bare_electron_affinity_eV": 4.17}, "fit": "3 cells of BaTiO₃(100) on 2 of AlInAs₂(100), with [001] along [010], in 48.8 Å² and 123 atoms; the film is strained by +2.5% and −1.1% in the plane and −0.1% along its normal", "values": {"valence_offset_eV": -2.9, "conduction_offset_eV": -1.01, "work_of_separation_J_per_m2": 0.87, "shortest_distance_across_A": 1.84, "interface_dipole_eV": -0.89, "alignment": "staggered (type II), with the lower conduction edge in BaTiO₃ and the higher valence edge in AlInAs₂"}, "standard_errors": {"valence_offset_eV": 0.2, "conduction_offset_eV": 0.2, "interface_dipole_eV": 0.2}, "definitions": {"valence_offset_eV": "The film's valence edge less the substrate's.", "conduction_offset_eV": "The film's conduction edge less the substrate's.", "work_of_separation_J_per_m2": "The energy to part the interface into two relaxed slabs, with the film still strained.", "shortest_distance_across_A": "The shortest distance between an atom of the substrate and one of the film.", "interface_dipole_eV": "How far joining raises the film's levels against the substrate's, from where a common vacuum level puts them.", "standard_errors": "Rough allowances for tied endings, a field in a slab, charge in r²SCAN's bands or a semimetal's gap on the k-mesh. They aren't statistical, and leave out the method's own error."}, "search": ["the learned potential PET-MAD, with D3's dispersion, relaxed 64 placings of 4 pairs of endings, and has a work of separation of 0.87 J/m² for this one", "AlInAs₂ ends, before relaxing and in one cell of its face, in AlAs, InAs at 2.1 Å", "BaTiO₃ ends, before relaxing and in one cell of its face, in TiO₂, BaO at 2.0 Å", "AlInAs₂'s indices are on its ordered cell's axes, and its (100) is the (110) face of its parent zincblende"], "other_endings": ["in the same DFT with AlInAs₂ ending in InAs, AlAs at 2.1 Å, which ranks 0.22 J/m² behind: valence offset −2.23 eV, conduction offset −0.35 eV, dipole −0.09 eV and work of separation 0.66 J/m², with a bare ionisation energy of 5.31 eV for AlInAs₂ and O–In nearest across (its joined cell's furthest atom, of In, moved 0.41 Å)", "in the same DFT with BaTiO₃ ending in BaO, TiO₂ at 2.0 Å, which ranks 0.57 J/m² behind: valence offset +0.80 eV, conduction offset +2.68 eV, dipole −0.74 eV and work of separation 0.31 J/m², with a bare ionisation energy of 3.92 eV for BaTiO₃ and Ba–As nearest across (its joined cell's furthest atom, of Al, moved 0.63 Å; less sure, for a field in a slab and charge in r²SCAN's own bands)"], "bonding": "shortest distance across 1.84 Å (O–Al, the film's atom first); contacts within 1.17 times their covalent radii and 0.7 Å of both atoms' shortest: O–Al 4.1 per nm² at 1.84–1.89 Å, Ti–As 4.1 per nm² at 2.55–2.61 Å", "structure": {"cell_A": [[4.14, 0.0, 0.0], [0.0, 11.796, 0.0], [0.0, 0.0, 56.0]], "symbols": "In As Al As In As Al As In As Al As In As Al As In As Al As In As Al As In As Al As In As Al As In As Al As In As Al As In As Al As In As Al As Ba O Ti O O Ba O Ti O O Ba O Ti O O Ba O Ti O O Ba O Ti O O Ba O Ti O O Ba O Ti O O Ba O Ti O O Ba O Ti O O Ba O Ti O O Ba O Ti O O Ba O Ti O O Ba O Ti O O Ba O Ti O O Ba O Ti O O", "substrate_atoms": 48, "positions_from_the_learned_potential_A": [[4.14, 11.36, 7.21], [2.07, 4.08, 6.55], [2.07, 2.95, 8.73], [0.0, 1.6, 8.8], [0.0, 11.78, 10.89], [2.07, 4.27, 10.86], [2.07, 2.95, 12.94], [0.0, 1.6, 12.94], [0.0, 0.0, 15.01], [2.07, 4.3, 15.01], [2.07, 2.95, 17.08], [0.0, 1.6, 17.08], [0.0, 0.0, 19.15], [2.07, 4.3, 19.15], [2.07, 2.95, 21.22], [0.0, 1.6, 21.22], [0.0, 0.0, 23.29], [2.07, 4.3, 23.29], [2.07, 2.95, 25.36], [4.14, 1.63, 25.29], [0.0, 0.04, 27.35], [2.07, 4.22, 27.46], [2.05, 2.89, 29.61], [4.11, 1.57, 29.41], [4.14, 5.46, 7.21], [2.07, 9.97, 6.55], [2.07, 8.85, 8.73], [0.0, 7.5, 8.8], [0.0, 5.88, 10.89], [2.07, 10.16, 10.86], [2.07, 8.85, 12.94], [0.0, 7.5, 12.94], [0.0, 5.9, 15.01], [2.07, 10.2, 15.01], [2.07, 8.85, 17.08], [0.0, 7.5, 17.08], [0.0, 5.9, 19.15], [2.07, 10.2, 19.15], [2.07, 8.85, 21.22], [0.0, 7.5, 21.22], [0.0, 5.9, 23.29], [2.07, 10.2, 23.29], [2.07, 8.87, 25.42], [4.14, 7.51, 25.34], [0.0, 5.76, 27.29], [2.07, 10.27, 27.49], [2.08, 8.69, 29.44], [0.0, 7.55, 29.15], [2.22, 10.11, 49.4], [0.02, 8.13, 49.45], [0.19, 8.15, 47.56], [2.06, 8.14, 47.56], [0.04, 10.1, 47.53], [2.2, 10.12, 45.51], [0.04, 8.13, 45.52], [0.21, 8.19, 43.55], [2.03, 8.12, 43.55], [0.03, 10.08, 43.55], [2.2, 10.12, 41.57], [0.04, 8.12, 41.57], [0.21, 8.19, 39.58], [2.03, 8.12, 39.58], [0.03, 10.08, 39.58], [2.2, 10.12, 37.59], [0.04, 8.12, 37.6], [0.19, 8.17, 35.66], [2.02, 8.11, 35.57], [0.02, 10.04, 35.62], [2.18, 10.15, 33.6], [0.04, 8.13, 33.49], [0.1, 8.35, 31.6], [2.05, 8.4, 31.3], [4.13, 10.14, 31.54], [2.22, 6.18, 49.4], [0.02, 4.2, 49.45], [0.19, 4.22, 47.56], [2.06, 4.21, 47.56], [0.04, 6.17, 47.53], [2.2, 6.18, 45.51], [0.04, 4.2, 45.52], [0.21, 4.26, 43.55], [2.03, 4.19, 43.55], [0.03, 6.14, 43.55], [2.2, 6.19, 41.57], [0.04, 4.19, 41.57], [0.21, 4.26, 39.58], [2.03, 4.19, 39.58], [0.03, 6.14, 39.58], [2.2, 6.19, 37.59], [0.04, 4.19, 37.6], [0.21, 4.25, 35.66], [2.03, 4.24, 35.6], [0.01, 6.17, 35.59], [2.17, 6.24, 33.55], [0.09, 4.23, 33.62], [0.14, 4.19, 31.76], [2.03, 3.9, 31.14], [0.03, 5.96, 31.71], [2.22, 2.24, 49.4], [0.02, 0.27, 49.45], [0.19, 0.28, 47.56], [2.06, 0.27, 47.56], [0.04, 2.23, 47.53], [2.2, 2.25, 45.51], [0.04, 0.26, 45.52], [0.21, 0.33, 43.55], [2.03, 0.25, 43.55], [0.03, 2.21, 43.55], [2.2, 2.26, 41.57], [0.04, 0.26, 41.57], [0.21, 0.33, 39.58], [2.03, 0.25, 39.58], [0.03, 2.21, 39.58], [2.2, 2.26, 37.59], [0.04, 0.26, 37.6], [0.19, 0.3, 35.63], [2.03, 0.26, 35.64], [0.04, 2.25, 35.63], [2.18, 2.21, 33.68], [0.01, 0.19, 33.73], [0.23, 0.38, 31.71], [1.99, 0.3, 31.75], [0.02, 2.23, 32.03]], "relaxed_positions_A": [[4.14, 11.36, 7.21], [2.07, 4.08, 6.55], [2.07, 2.95, 8.73], [0.0, 1.6, 8.8], [0.0, 11.78, 10.89], [2.07, 4.27, 10.86], [2.07, 2.95, 12.94], [0.0, 1.6, 12.94], [0.0, 0.0, 15.01], [2.07, 4.3, 15.01], [2.07, 2.95, 17.08], [0.0, 1.6, 17.08], [0.0, 0.0, 19.15], [2.07, 4.3, 19.15], [2.07, 2.95, 21.22], [0.0, 1.6, 21.22], [0.0, 0.0, 23.29], [2.07, 4.3, 23.29], [2.07, 2.94, 25.36], [4.14, 1.62, 25.31], [0.0, 0.04, 27.37], [2.07, 4.23, 27.47], [2.07, 2.93, 29.62], [4.13, 1.61, 29.42], [4.14, 5.46, 7.21], [2.07, 9.97, 6.55], [2.07, 8.85, 8.73], [0.0, 7.5, 8.8], [0.0, 5.88, 10.89], [2.07, 10.16, 10.86], [2.07, 8.85, 12.94], [0.0, 7.5, 12.94], [0.0, 5.9, 15.01], [2.07, 10.2, 15.01], [2.07, 8.85, 17.08], [0.0, 7.5, 17.08], [0.0, 5.9, 19.15], [2.07, 10.2, 19.15], [2.07, 8.85, 21.22], [0.0, 7.5, 21.22], [0.0, 5.9, 23.29], [2.07, 10.2, 23.29], [2.07, 8.89, 25.42], [4.14, 7.53, 25.34], [0.0, 5.77, 27.26], [2.07, 10.25, 27.53], [2.08, 8.66, 29.47], [0.0, 7.51, 29.2], [2.2, 10.1, 49.41], [0.01, 8.12, 49.46], [0.18, 8.14, 47.57], [2.05, 8.13, 47.57], [0.03, 10.09, 47.54], [2.19, 10.11, 45.52], [0.02, 8.12, 45.53], [0.19, 8.19, 43.56], [2.02, 8.11, 43.56], [0.01, 10.07, 43.56], [2.19, 10.12, 41.58], [0.03, 8.12, 41.58], [0.19, 8.19, 39.59], [2.02, 8.11, 39.59], [0.01, 10.07, 39.59], [2.19, 10.12, 37.6], [0.03, 8.12, 37.6], [0.19, 8.15, 35.64], [2.01, 8.11, 35.57], [0.01, 10.05, 35.64], [2.17, 10.15, 33.59], [0.04, 8.12, 33.52], [0.11, 8.31, 31.62], [2.06, 8.38, 31.34], [4.13, 10.14, 31.57], [2.2, 6.17, 49.41], [0.01, 4.19, 49.46], [0.18, 4.21, 47.57], [2.05, 4.2, 47.57], [0.03, 6.16, 47.54], [2.19, 6.18, 45.52], [0.02, 4.19, 45.53], [0.19, 4.25, 43.56], [2.02, 4.18, 43.56], [0.01, 6.14, 43.56], [2.19, 6.18, 41.58], [0.03, 4.19, 41.58], [0.19, 4.25, 39.59], [2.02, 4.18, 39.59], [0.01, 6.14, 39.59], [2.19, 6.18, 37.6], [0.03, 4.19, 37.6], [0.2, 4.23, 35.65], [2.02, 4.24, 35.61], [-0.0, 6.17, 35.62], [2.17, 6.22, 33.55], [0.06, 4.24, 33.64], [0.11, 4.17, 31.77], [2.06, 3.92, 31.17], [0.04, 5.96, 31.73], [2.2, 2.24, 49.41], [0.01, 0.26, 49.46], [0.18, 0.28, 47.57], [2.05, 0.27, 47.57], [0.03, 2.23, 47.54], [2.19, 2.25, 45.52], [0.02, 0.26, 45.53], [0.19, 0.32, 43.56], [2.02, 0.25, 43.56], [0.01, 2.2, 43.56], [2.19, 2.25, 41.58], [0.03, 0.25, 41.58], [0.19, 0.32, 39.59], [2.02, 0.25, 39.59], [0.01, 2.2, 39.59], [2.19, 2.25, 37.6], [0.03, 0.25, 37.6], [0.19, 0.28, 35.62], [2.02, 0.26, 35.65], [0.02, 2.25, 35.64], [2.17, 2.2, 33.68], [0.0, 0.19, 33.73], [0.23, 0.35, 31.7], [1.99, 0.29, 31.75], [0.04, 2.24, 32.06]], "largest_force_eV_per_A": 0.047}, "notes_on_the_results": {"warnings": ["In the slab of BaTiO₃, the elements' potentials have shifted from the bulk's by amounts that differ by 0.31 eV, and their mean places its edges.", "In r²SCAN's narrower gaps the two crystals' bands overlap, so charge that passes between them may make the offsets too small."]}, "run_times": ["structure search with the learned potential PET-MAD and D3 (123 atoms): 324 s on 16 vCPUs (AMD EPYC).", "r²SCAN+rVV10 potentials and edges of a bulk crystal in our DFT code, 2 runs (4 to 5 atoms): 4 to 7 s each on 16 vCPUs (AMD EPYC, Intel Xeon).", "HSE06 band edges of a bulk crystal in our DFT code, 2 runs (4 to 5 atoms): 7 to 14 s each on 16 vCPUs (AMD EPYC, Intel Xeon).", "r²SCAN+rVV10 relaxation of a slab in our DFT code (123 atoms): 717 s on 16 vCPUs (AMD EPYC).", "r²SCAN+rVV10 single point of a slab in our DFT code, 7 runs (48 to 123 atoms): 18 to 160 s each on 16 vCPUs (AMD EPYC, Intel Xeon).", "r²SCAN+rVV10 relaxation of a slab in our DFT code, 6 runs (48 to 123 atoms): 42 to 415 s each on 16 vCPUs (AMD EPYC, Intel Xeon)."]}